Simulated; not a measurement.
{"material": "C2/c YNbO₄(010) on P-3m1 La₂O₃(0001)", "family": "junctions of semiconductors and insulators", "design": {"substrate": "La2O3", "film": "YNbO4", "fit": 1}, "method": "One abrupt interface between two stoichiometric slabs in vacuum, at 0 K, with the film strained to the substrate. Indices are on the axes of each space group's standard setting. Each crystal was relaxed beforehand in r²SCAN+rVV10 in VASP. The learned potential PET-MAD ranked its faces and endings, and with D3 chose the arrangement, and but for magnetic metals and some other magnets set the film's thinning and inner displacements and each slab's far face, which DFT holds as they are. r²SCAN+rVV10 in our DFT code (PAW, 480 eV, dipole correction) relaxed up to 6 Å on each side of the interface, and the same atoms of each slab alone, for up to three pairs of endings. The values are those of the pair with the highest work of separation less the cost of its two cuts, which is the potential's less what the bare slabs gain in DFT. Band edges are those of the unstrained bulk crystals in HSE06, plus any spin–orbit shift from r²SCAN in VASP, lined up by the atoms' potentials in each slab's middle, and followed to the interface along any field there.", "check_against_measurements": {"summary": "The valence offsets were compared with published measurements on 103 pairs, whatever face was measured, and the conduction offsets on 40, many of them derived from measured gaps. They were 0.91 and 0.93 eV off (root mean square). Half of the valence offsets were within 0.38 eV, but 19 missed by over 1 eV, and the worst by 3.9 eV. Sorted afterwards, those with a face that is said to be made neutral by a partly filled plane, or with a warning of a field, did no better than predicting no change, and those with a gap of over 6 eV were about 1.2 eV off. The work and the dipole are unchecked. About a fifth of the library was added after this comparison: most of its magnets, ordered alloys and semimetals, every crystal of over 24 atoms, and those with Pr, Nd or a noble gas.", "properties": {"valence offset": {"bar": "missed, with a mean error in a change of 0.92 eV, against a bar of 0.35 and 1.76 for predicting no change", "least_change_taken_as_resolved": "0.95 eV"}, "conduction offset": {"bar": "missed, with a mean error in a change of 0.70 eV, against a bar of 0.35 and 1.42 for predicting no change", "least_change_taken_as_resolved": "0.95 eV"}}}, "known_limit": "Our DFT code often warns that a k-mesh, which is shifted off Γ, lacks the crystal's symmetry. For 107 bulk crystals with that warning, the HSE06 gaps were within 0.1 eV of VASP's. Its effect on the slabs is untested.", "warnings": ["Nothing tests how far the two crystals would react in time, or whether this interface could be grown. Other faces, endings or oxygen contents can give very different values."], "substrate": {"formula": "La2O3", "space_group": "P-3m1", "lattice_lengths_A": [3.924, 3.924, 6.077], "face": "(0001)", "cells_in_the_ending": 1, "outer_planes_before_relaxing": "O, La at 0.7 Å, O at 2.1 Å", "on_the_relaxed_bare_face": "each element's outermost atom lies at a depth of 0.0 Å for O and 0.6 Å for La", "hse06_gap_eV": 5.27, "r2scan_rvv10_gap_without_spin_orbit_coupling_eV": 4.18, "spin_orbit_coupling_included": true, "bare_ionisation_energy_eV": 6.37, "bare_electron_affinity_eV": 1.09}, "film": {"formula": "YNbO4", "space_group": "C2/c", "lattice_lengths_A": [7.042, 10.927, 5.073], "face": "(010)", "cells_in_the_ending": 1, "outer_planes_before_relaxing": "O₂, YNb at 1.0 Å, O₂ at 2.0 Å, O₂ at 2.7 Å", "on_the_relaxed_bare_face": "each element's outermost atom lies at a depth of 0.0 Å for O, 1.0 Å for Y and 1.1 Å for Nb", "note": "The lattice lengths are the unstrained crystal's, and the bare levels the strained film's.", "hse06_gap_eV": 5.18, "r2scan_rvv10_gap_without_spin_orbit_coupling_eV": 4.1, "spin_orbit_coupling_included": true, "bare_ionisation_energy_eV": 8.55, "bare_electron_affinity_eV": 3.37}, "fit": "2 cells of YNbO₄(010) on 4 of La₂O₃(0001), with [100] along [1-100], in 53.3 Å² and 156 atoms; the film is strained by +3.9% and −4.0% in the plane and +0.2% along its normal", "values": {"valence_offset_eV": -1.51, "conduction_offset_eV": -1.6, "work_of_separation_J_per_m2": 1.18, "shortest_distance_across_A": 2.24, "interface_dipole_eV": 0.67, "alignment": "staggered (type II), with the lower conduction edge in YNbO₄ and the higher valence edge in La₂O₃"}, "standard_errors": {}, "definitions": {"valence_offset_eV": "The film's valence edge less the substrate's.", "conduction_offset_eV": "The film's conduction edge less the substrate's.", "work_of_separation_J_per_m2": "The energy to part the interface into two relaxed slabs, with the film still strained.", "shortest_distance_across_A": "The shortest distance between an atom of the substrate and one of the film.", "interface_dipole_eV": "How far joining raises the film's levels against the substrate's, from where a common vacuum level puts them."}, "search": ["the learned potential PET-MAD, with D3's dispersion, relaxed 32 placings, and has a work of separation of 1.40 J/m² for this one", "La₂O₃ ends, before relaxing and in one cell of its face, in O, La at 0.7 Å, O at 2.1 Å", "YNbO₄ ends, before relaxing and in one cell of its face, in O₂, YNb at 1.0 Å, O₂ at 2.0 Å, O₂ at 2.7 Å"], "other_endings": [], "bonding": "shortest distance across 2.24 Å (Y–O, the film's atom first); contacts within 1.17 times their covalent radii and 0.7 Å of both atoms' shortest: Y–O 3.7 per nm² at 2.24 Å, O–La 7.5 per nm² at 2.56–2.57 Å", "structure": {"cell_A": [[0.0, 6.797, 0.0], [-7.848, 0.0, 0.0], [0.0, 0.0, 53.76]], "symbols": "O La O La O O La O La O O La O La O O La O La O O La O La O O La O La O O La O La O O La O La O O La O La O O La O La O O La O La O O La O La O O O Y Nb O O O O Nb Y O O O O Y Nb O O O O Nb Y O O O O Y Nb O O O O Nb Y O O O O Y Nb O O O O Nb Y O O O O Y Nb O O O O Nb Y O O O O Y Nb O O O O Nb Y O O O O Y Nb O O O O Nb Y O O O O Y Nb O O O O Nb Y O O", "substrate_atoms": 60, "positions_from_the_learned_potential_A": [[-3.93, 2.26, 7.29], [-1.96, 1.13, 7.92], [-3.92, 0.01, 9.45], [-3.93, 2.26, 10.95], [-1.96, 1.13, 11.62], [-3.92, 2.27, 13.38], [-1.96, 1.13, 14.04], [-3.92, 0.0, 15.53], [-3.92, 2.27, 17.02], [-1.96, 1.13, 17.68], [-3.87, 2.2, 19.4], [-1.97, 1.2, 20.22], [-4.16, 6.47, 21.76], [-3.9, 2.21, 23.19], [-1.86, 1.04, 22.78], [-5.89, 5.66, 7.29], [-3.93, 4.53, 7.92], [-5.88, 3.4, 9.45], [-5.89, 5.66, 10.95], [-3.92, 4.53, 11.62], [-5.89, 5.66, 13.38], [-3.92, 4.53, 14.04], [-5.89, 3.4, 15.53], [-5.89, 5.66, 17.02], [-3.92, 4.53, 17.68], [-5.95, 5.6, 19.4], [-3.97, 4.49, 20.12], [-5.66, 3.07, 21.75], [-5.92, 5.62, 23.2], [-3.96, 4.36, 24.25], [-0.0, 2.26, 7.29], [-5.89, 1.13, 7.92], [-7.85, 0.01, 9.45], [-0.0, 2.26, 10.95], [-5.88, 1.13, 11.62], [-0.0, 2.27, 13.38], [-5.89, 1.13, 14.04], [0.0, 0.0, 15.53], [-0.0, 2.27, 17.02], [-5.89, 1.13, 17.68], [-0.03, 2.33, 19.57], [-5.84, 1.09, 20.12], [-7.3, 0.16, 21.68], [-7.66, 2.16, 23.06], [-5.85, 0.99, 24.25], [-1.96, 5.66, 7.29], [-0.0, 4.53, 7.92], [-1.96, 3.4, 9.45], [-1.96, 5.66, 10.95], [-7.85, 4.53, 11.62], [-1.96, 5.66, 13.38], [-0.0, 4.53, 14.04], [-1.96, 3.4, 15.53], [-1.96, 5.66, 17.02], [-0.0, 4.53, 17.68], [-1.93, 5.73, 19.57], [-0.0, 4.6, 20.22], [-2.49, 3.55, 21.67], [-2.15, 5.55, 23.06], [-0.1, 4.45, 22.77], [-0.98, 4.53, 46.47], [-4.89, 4.0, 46.47], [-4.9, 5.97, 45.45], [-0.98, 5.96, 45.35], [-7.0, 5.91, 44.6], [-6.73, 2.63, 44.6], [-4.75, 4.39, 43.76], [-5.06, 0.75, 43.77], [-2.94, 4.27, 43.05], [-6.86, 4.27, 42.77], [-2.58, 5.65, 41.87], [-7.22, 6.29, 41.87], [-5.26, 4.6, 41.0], [-4.53, 0.54, 41.0], [-0.97, 5.97, 40.1], [-4.9, 5.96, 39.81], [-3.12, 5.83, 39.04], [-6.68, 6.11, 39.04], [-0.79, 4.41, 38.34], [-5.08, 4.13, 38.34], [-6.86, 4.27, 37.57], [-2.94, 4.27, 37.28], [-6.5, 5.64, 36.38], [-7.22, 2.9, 36.38], [-1.34, 4.6, 35.53], [-4.53, 3.94, 35.53], [-4.9, 5.97, 34.63], [-0.97, 5.96, 34.34], [-7.04, 5.83, 33.57], [-6.68, 2.71, 33.57], [-4.72, 4.41, 32.86], [-5.08, 0.73, 32.87], [-2.94, 4.27, 32.09], [-6.86, 4.27, 31.8], [-2.57, 5.64, 30.9], [-7.22, 6.3, 30.9], [-5.25, 4.59, 30.01], [-4.55, 0.54, 30.01], [-0.97, 5.97, 29.19], [-4.91, 5.97, 28.85], [-3.11, 5.85, 28.09], [-6.7, 6.08, 28.1], [-0.92, 4.35, 27.41], [-5.12, 4.18, 27.28], [-7.0, 4.27, 26.66], [-3.1, 4.25, 26.33], [-7.07, 5.65, 25.45], [-7.27, 2.91, 25.45], [-4.91, 1.13, 46.47], [-0.97, 0.6, 46.47], [-0.98, 2.57, 45.45], [-4.9, 2.57, 45.35], [-3.08, 2.51, 44.6], [-2.8, 6.03, 44.6], [-0.82, 0.99, 43.76], [-1.13, 4.15, 43.77], [-6.86, 0.87, 43.05], [-2.94, 0.87, 42.77], [-6.5, 2.25, 41.87], [-3.3, 2.89, 41.87], [-1.34, 1.2, 41.0], [-0.61, 3.94, 41.0], [-4.9, 2.57, 40.1], [-0.97, 2.57, 39.81], [-7.04, 2.43, 39.04], [-2.76, 2.71, 39.04], [-4.72, 1.01, 38.34], [-1.16, 0.73, 38.34], [-2.94, 0.87, 37.57], [-6.86, 0.87, 37.28], [-2.57, 2.24, 36.38], [-3.3, 6.3, 36.38], [-5.26, 1.2, 35.53], [-0.61, 0.54, 35.53], [-0.97, 2.57, 34.63], [-4.9, 2.57, 34.34], [-3.12, 2.43, 33.57], [-2.76, 6.11, 33.57], [-0.79, 1.01, 32.86], [-1.16, 4.13, 32.87], [-6.86, 0.87, 32.09], [-2.94, 0.87, 31.8], [-6.5, 2.24, 30.9], [-3.3, 2.9, 30.9], [-1.35, 1.2, 30.04], [-0.6, 3.94, 30.04], [-4.9, 2.57, 29.16], [-0.98, 2.57, 28.87], [-7.01, 2.5, 28.11], [-2.8, 2.64, 28.11], [-4.7, 0.92, 27.29], [-1.03, 0.82, 27.41], [-2.81, 0.85, 26.67], [-6.71, 0.89, 26.34], [-2.73, 2.22, 25.45], [-2.55, 6.27, 25.46]], "relaxed_positions_A": [[-3.93, 2.26, 7.29], [-1.96, 1.13, 7.92], [-3.92, 0.01, 9.45], [-3.93, 2.26, 10.95], [-1.96, 1.13, 11.62], [-3.92, 2.27, 13.38], [-1.96, 1.13, 14.04], [-3.92, 0.0, 15.53], [-3.92, 2.27, 17.02], [-1.96, 1.13, 17.68], [-3.87, 2.21, 19.42], [-1.96, 1.2, 20.2], [-4.15, 6.54, 21.77], [-3.89, 2.21, 23.18], [-1.86, 1.06, 22.87], [-5.89, 5.66, 7.29], [-3.93, 4.53, 7.92], [-5.88, 3.4, 9.45], [-5.89, 5.66, 10.95], [-3.92, 4.53, 11.62], [-5.89, 5.66, 13.38], [-3.92, 4.53, 14.04], [-5.89, 3.4, 15.53], [-5.89, 5.66, 17.02], [-3.92, 4.53, 17.68], [-5.94, 5.61, 19.42], [-3.96, 4.49, 20.11], [-5.67, 3.14, 21.76], [-5.92, 5.62, 23.19], [-3.97, 4.38, 24.27], [-0.0, 2.26, 7.29], [-5.89, 1.13, 7.92], [-7.85, 0.01, 9.45], [-0.0, 2.26, 10.95], [-5.88, 1.13, 11.62], [0.0, 2.27, 13.38], [-5.89, 1.13, 14.04], [0.0, 0.0, 15.53], [0.0, 2.27, 17.02], [-5.89, 1.13, 17.68], [-0.03, 2.33, 19.6], [-5.85, 1.09, 20.11], [-7.34, 0.14, 21.68], [-7.68, 2.18, 23.05], [-5.85, 1.0, 24.26], [-1.96, 5.66, 7.29], [-0.0, 4.53, 7.92], [-1.96, 3.4, 9.45], [-1.96, 5.66, 10.95], [-7.85, 4.53, 11.62], [-1.96, 5.66, 13.38], [0.0, 4.53, 14.04], [-1.96, 3.4, 15.53], [-1.96, 5.66, 17.02], [0.0, 4.53, 17.68], [-1.94, 5.73, 19.6], [0.0, 4.6, 20.2], [-2.46, 3.54, 21.67], [-2.14, 5.58, 23.05], [-0.11, 4.47, 22.87], [-0.99, 4.53, 46.48], [-4.89, 4.0, 46.48], [-4.9, 5.96, 45.47], [-0.98, 5.96, 45.37], [-7.01, 5.91, 44.61], [-6.73, 2.62, 44.61], [-4.75, 4.39, 43.78], [-5.06, 0.75, 43.78], [-2.94, 4.27, 43.06], [-6.87, 4.26, 42.78], [-2.58, 5.64, 41.89], [-7.22, 6.28, 41.89], [-5.26, 4.6, 41.02], [-4.54, 0.54, 41.01], [-0.98, 5.96, 40.11], [-4.9, 5.96, 39.82], [-3.12, 5.82, 39.05], [-6.68, 6.11, 39.05], [-0.79, 4.41, 38.35], [-5.08, 4.12, 38.35], [-6.86, 4.27, 37.58], [-2.94, 4.27, 37.29], [-6.5, 5.63, 36.39], [-7.23, 2.9, 36.39], [-1.34, 4.6, 35.54], [-4.54, 3.93, 35.54], [-4.9, 5.96, 34.64], [-0.98, 5.96, 34.35], [-7.04, 5.82, 33.58], [-6.68, 2.71, 33.58], [-4.72, 4.41, 32.88], [-5.08, 0.73, 32.88], [-2.94, 4.27, 32.1], [-6.86, 4.27, 31.82], [-2.57, 5.63, 30.92], [-7.23, 6.3, 30.91], [-5.25, 4.59, 30.04], [-4.55, 0.54, 30.04], [-0.98, 5.97, 29.18], [-4.91, 5.96, 28.86], [-3.11, 5.85, 28.12], [-6.71, 6.07, 28.13], [-0.93, 4.34, 27.44], [-5.11, 4.19, 27.31], [-7.0, 4.26, 26.68], [-3.1, 4.26, 26.33], [-7.06, 5.65, 25.48], [-7.29, 2.91, 25.48], [-4.91, 1.13, 46.48], [-0.97, 0.6, 46.48], [-0.98, 2.56, 45.47], [-4.9, 2.56, 45.37], [-3.08, 2.51, 44.61], [-2.8, 6.02, 44.61], [-0.83, 0.99, 43.78], [-1.13, 4.14, 43.78], [-6.87, 0.87, 43.06], [-2.94, 0.87, 42.78], [-6.5, 2.25, 41.89], [-3.3, 2.89, 41.89], [-1.34, 1.2, 41.02], [-0.61, 3.93, 41.01], [-4.9, 2.57, 40.11], [-0.98, 2.56, 39.82], [-7.04, 2.42, 39.05], [-2.76, 2.71, 39.05], [-4.72, 1.01, 38.35], [-1.16, 0.73, 38.35], [-2.94, 0.87, 37.58], [-6.86, 0.87, 37.29], [-2.57, 2.24, 36.39], [-3.3, 6.3, 36.39], [-5.26, 1.2, 35.54], [-0.61, 0.54, 35.54], [-0.98, 2.57, 34.64], [-4.9, 2.56, 34.35], [-3.12, 2.42, 33.58], [-2.76, 6.11, 33.58], [-0.79, 1.01, 32.88], [-1.16, 4.12, 32.88], [-6.86, 0.87, 32.1], [-2.94, 0.87, 31.82], [-6.5, 2.24, 30.92], [-3.3, 2.9, 30.91], [-1.34, 1.2, 30.08], [-0.61, 3.94, 30.08], [-4.9, 2.56, 29.15], [-0.98, 2.57, 28.88], [-7.0, 2.5, 28.14], [-2.8, 2.63, 28.14], [-4.71, 0.91, 27.32], [-1.03, 0.83, 27.44], [-2.81, 0.85, 26.69], [-6.7, 0.89, 26.33], [-2.73, 2.22, 25.47], [-2.53, 6.28, 25.49]], "largest_force_eV_per_A": 0.061}, "run_times": ["structure search with the learned potential PET-MAD and D3 (156 atoms): 526 s on 16 vCPUs (AMD EPYC).", "r²SCAN+rVV10 potentials and edges of a bulk crystal in our DFT code, 2 runs (5 to 12 atoms): 5 to 6 s each on 16 vCPUs (AMD EPYC).", "HSE06 band edges of a bulk crystal in our DFT code, 2 runs (5 to 12 atoms): 7 to 24 s each on 16 vCPUs (AMD EPYC, Intel Xeon).", "r²SCAN+rVV10 relaxation of a slab in our DFT code, 3 runs (60 to 156 atoms): 39 to 539 s each on 16 vCPUs (AMD EPYC).", "r²SCAN+rVV10 single point of a slab in our DFT code, 3 runs (60 to 156 atoms): 20 to 251 s each on 16 vCPUs (AMD EPYC)."]}